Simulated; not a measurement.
{"formula": "Fr3Ru2O8", "space_group": "R-3m", "property": "magnetic ground state among collinear orders", "method": {"name": "r²SCAN", "program": "dft", "known_error": "On oxides and halides that come out as metals without a U in our tests, it told rightly whether a magnet has a net moment or is an antiferromagnet in 25 of 44, and gave moments to 32 of 38 that have no magnetic order."}, "notes": ["The moments are spins alone, and a site's is that within a sphere whose radius is about 0.4 of its atom's shortest bond. That holds only a third to three quarters of a 4d or 5d ion's spin.", "A label such as O1 counts that element's sites, in the structure's order.", "The values with spin–orbit coupling rest on a further run, with no atom moved and the spins started along c. All the others leave it out.", "The polarisation is averaged over about 0.1 eV.", "Nearly all the compounds of Fr from which the hull is built are copies of like elements' compounds, so a missing competing phase is likelier than usual.", "Without a U, r²SCAN can turn an insulating oxide or halide with moments into a metal.", "The magnetic orders were compared without spin–orbit coupling, which is strong on Ru, and can change which is lowest.", "r²SCAN can give a metal moments that are too large, or that the real one lacks, and can choose the wrong order."], "caution": "Some of these results are doubtful; see the notes after them.", "structure": {"cell": {"a": 6.49, "c": 23.836}, "sites": [["Fr", "3a", 0, 0, 0], ["Fr", "6c", 0, 0, 0.2038], ["Ru", "6c", 0, 0, 0.408], ["O", "6c", 0, 0, 0.335], ["O", "18h", 0.1465, 0.8535, 0.567]], "relaxed_in": "r²SCAN", "starting_structure": "a guess, made by putting other elements into another crystal's structure, with its cell estimated from like compounds, by learned potentials and a fit to DFT's volumes"}, "values": {"magnetic_order": "ferromagnetic", "kind_of_order_is_decided_in_this_method": false, "net_moment_μB_per_formula_unit": 3.0, "magnetisation_T": 0.12, "site_moments_μB": {"Ru": 0.59, "O1": 0.14, "O2": 0.13}, "spin_polarisation_at_fermi_level_percent": 100, "whole_band_gap_of_the_insulating_spin_eV": 3.09, "with_spin_orbit": {"sizes_of_spin_moments_μB": {"Ru": 0.58}, "net_spin_moment_μB_per_formula_unit": 2.99}, "without_it_on_the_same_k_points": {"sizes_of_spin_moments_μB": {"Ru": 0.59}, "net_spin_moment_μB_per_formula_unit": 3.0}, "list_of_orders": [{"order": "parallel spins", "energy_meV_per_magnetic_atom": 0}, {"order": "spins opposed in none of the Ru–Ru pairs at 4.38 Å, all at 5.16 Å and none at 5.19 Å", "energy_meV_per_magnetic_atom": 0.9}, {"order": "spins opposed in none of the Ru–Ru pairs at 4.38 Å, none at 5.16 Å and all at 5.19 Å", "energy_meV_per_magnetic_atom": 2.8}, {"order": "spins opposed in all of the Ru–Ru pairs at 4.38 Å, none at 5.16 Å and none at 5.19 Å", "energy_meV_per_magnetic_atom": 6.6}]}, "ground_state": {"method": "r²SCAN", "program": "dft", "energy_above_hull_meV_per_atom": 0}, "notes_on_the_results": {"notes": ["By their coarse meshes of k-points, the list's energies can be several meV off.", "The magnetic order is undecided, since the lowest states are too close to rank with confidence. One of them has opposed spins and no net moment, and the values are for another.", "This is the lowest state found from 20 collinear starts. The list's distances and energies, per Ru, are from rougher runs with fewer k-points, on one structure close to the final one. With the two compared states relaxed and with the full k-points, the best other state lies 0.9 meV per Ru higher. The list leaves out further states, from +8.8 up.", "Parallel spins gain 6.4 meV per Ru on leaving the crystal's symmetry, under which the electrons share a degenerate level's orbitals equally. That comes from filling some of those orbitals rather than others, together with the distortion, and mostly from the filling if the atoms hardly move.", "A distortion to a lower symmetry strains the crystal by up to 0.3% and shifts atoms by up to 0.06 Å, which is averaged out in the structure that is given.", "It is a half-metal, with its gap in the minority spin."]}}